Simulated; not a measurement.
{"property": "energy of slip along a plane", "host": "Pb", "host_structure": "fcc", "slip": "slip by 1/2[1 -1 0] on (1 1 1)", "series": ["The slip by 1/2[1 -1 0] on (1 1 1) in fcc crystals", "Slip in fcc Pb"], "definition": "It's the generalised stacking-fault energy: the excess over the perfect crystal, for each unit of area, as the crystal above a plane slips on that below. Its highest value is the unstable fault energy, and isn't a dislocation's Peierls barrier. On the straight path the atoms and the cell relax only along the normal. Its second half mirrors its first. On the free path they also relax sideways, at right angles to the vector. No atom relaxes along the vector, and the plane keeps its smallest cell, so a lower route may exist.", "method": "r²SCAN, with plane waves and PAW, in a leaning periodic cell of 8 atoms with no vacuum, and one slip plane in its 23 Å. The learned potential PET-MAD mapped 143 shifts, up to 1.2 Å to either side of the straight path. Its lowest route gave the free path's starts. The plane waves faded out smoothly about a cutoff of 330 eV, with Gaussian smearing of 0.2 eV, and energies are taken to zero width. It was relaxed on 24×24×4 k-points, and its energy is on 34×34×6. The DFT code's search for lower electronic states ran on each final structure, and included magnetic ones. PBEsol, RPBE and LDA repeated the highest points as single points on r²SCAN's structures, at 300, 300 and 300 eV. The structures were scaled by 0.988 for PBEsol, 1.022 for RPBE and 0.977 for LDA, which brings the pure host to that functional's own volume. There is no spin–orbit coupling, and no vibration or temperature. Neighbours are listed out to 4.31 Å, or to 1.22 times the nearest one's distance if that is more.", "known_errors": "The energy of slip hasn't been checked against measurements. Cells half as long again moved six curves' tops by 0.3% on average. A search on a wider grid, with about four times the points, found no lower unbroken path for any of 20 curves drawn at random.", "geometry_r2SCAN": {"vector_in_the_printed_cells_ang": [1.766, -3.059, 0.0], "its_length_ang": 3.532, "gap_between_the_atomic_planes_ang": 2.884}, "straight_path": {"highest_energy_mJ_per_m2": {"r2SCAN": 113, "PBEsol": 148, "RPBE": 125, "LDA": 147}, "agreement": "The methods agree on the sign. They span 35, or 26% of their mean size.", "its_share_of_the_vector": 0.5, "steepest_slope_r2SCAN_GPa": 1.08, "curve_r2SCAN": {"share_of_the_vector": [0.083, 0.167, 0.25, 0.333, 0.417, 0.5], "energy_mJ_per_m2": [10.3, 38.7, 69.3, 93.4, 108, 113], "restoring_stress_GPa": [0.76, 1.08, 0.95, 0.66, 0.33, 0.0], "expansion_along_the_normal_ang": [0.0, 0.04, 0.09, 0.13, 0.15, 0.16], "shortest_distance_across_the_plane_ang": ["Pb–Pb 3.42", "Pb–Pb 3.36", "Pb–Pb 3.34", "Pb–Pb 3.33", "Pb–Pb 3.32", "Pb–Pb 3.32"]}, "at_the_highest_point_r2SCAN": {"on_the_coarser_mesh_mJ_per_m2": 105, "nearest_inequivalent_atoms": [{"element": "Pb", "height_ang": -4.41, "neighbours_ang": "3 Pb at 3.486, 3 Pb at 3.527, 6 Pb at 3.532", "bader_charge_e": 0.0}, {"element": "Pb", "height_ang": -1.58, "neighbours_ang": "1 Pb at 3.321, 3 Pb at 3.486, 6 Pb at 3.532, 2 Pb at 4.155", "bader_charge_e": 0.0}], "cell_ang": [[3.532, 0.0, 0.0], [1.766, 3.059, 0.0], [0.883, 0.51, 23.234]], "atoms_ang": ["Pb 1.766 1.020 1.361", "Pb 3.532 2.039 4.251", "Pb 5.298 3.059 7.129", "Pb 1.766 1.020 9.956", "Pb 0.883 0.510 13.116", "Pb 2.649 1.529 15.943", "Pb 4.415 2.549 18.821", "Pb 0.883 0.510 21.711"]}}, "free_path": {"highest_energy_mJ_per_m2": {"r2SCAN": 58.9, "PBEsol": 58.2, "RPBE": 55.6, "LDA": 58.5}, "agreement": "The methods agree on the sign. They span 3.3, or 6% of their mean size.", "its_share_of_the_vector": 0.61, "curve_r2SCAN": {"share_of_the_vector": [0.083, 0.167, 0.25, 0.333, 0.417, 0.5, 0.583, 0.61, 0.667, 0.75, 0.833, 0.917], "energy_mJ_per_m2": [9.8, 32.0, 49.6, 57.9, 58.2, 56.0, 58.2, 58.9, 57.9, 49.6, 32.0, 9.8], "restoring_stress_GPa": [0.68, 0.67, 0.36, 0.06, -0.12, 0.0, 0.12, 0.09, -0.06, -0.36, -0.67, -0.68], "expansion_along_the_normal_ang": [-0.01, 0.03, 0.04, 0.04, 0.03, 0.02, 0.03, 0.03, 0.04, 0.04, 0.03, -0.01], "move_to_the_side_ang": [-0.08, -0.27, -0.48, -0.71, -0.91, -1.01, -0.91, -0.85, -0.71, -0.48, -0.27, -0.08], "shortest_distance_across_the_plane_ang": ["Pb–Pb 3.43", "Pb–Pb 3.43", "Pb–Pb 3.45", "Pb–Pb 3.47", "Pb–Pb 3.49", "Pb–Pb 3.57", "Pb–Pb 3.49", "Pb–Pb 3.48", "Pb–Pb 3.47", "Pb–Pb 3.45", "Pb–Pb 3.43", "Pb–Pb 3.43"]}, "at_the_highest_point_r2SCAN": {"on_the_coarser_mesh_mJ_per_m2": 47.4, "nearest_inequivalent_atoms": [{"element": "Pb", "height_ang": -4.36, "neighbours_ang": "3 Pb at 3.511, 1 Pb at 3.518, 8 Pb at 3.532", "bader_charge_e": 0.0}, {"element": "Pb", "height_ang": -1.48, "neighbours_ang": "1 Pb at 3.481, 2 Pb at 3.514, 8 Pb at 3.532, 1 Pb at 3.855", "bader_charge_e": 0.0}, {"element": "Pb", "height_ang": 1.48, "neighbours_ang": "1 Pb at 3.481, 1 Pb at 3.515, 2 Pb at 3.520, 7 Pb at 3.532, 1 Pb at 3.855", "bader_charge_e": 0.0}, {"element": "Pb", "height_ang": 4.35, "neighbours_ang": "3 Pb at 3.512, 2 Pb at 3.520, 7 Pb at 3.532", "bader_charge_e": 0.0}], "cell_ang": [[3.532, 0.0, 0.0], [1.766, 3.059, 0.0], [0.345, -0.249, 23.106]], "atoms_ang": ["Pb 1.757 1.014 1.423", "Pb 3.518 2.031 4.315", "Pb 3.526 -0.004 7.174", "Pb 1.739 1.004 10.051", "Pb 2.094 2.799 13.012", "Pb 2.104 0.766 15.886", "Pb 3.873 1.787 18.746", "Pb 2.102 2.804 21.637"]}}, "perfect_crystal_r2SCAN": {"space_group": "Fm-3m (225)", "unstrained_cell_to_which_the_indices_refer": {"a_ang": 4.995, "b_ang": 4.995, "c_ang": 4.995, "alpha": 90.0, "beta": 90.0, "gamma": 90.0}, "bulk_modulus_at_fixed_shape_and_sites_GPa": 44, "atoms": [{"element": "Pb", "neighbours_ang": "12 Pb at 3.532", "bader_charge_e": 0.0}]}, "run_times": ["r²SCAN relaxation of the perfect crystal, in the DFT code (1 atoms): 9 s on 8 vCPUs (AMD EPYC).", "a search of paths of slip on the learned potential PET-MAD (5 atoms): 15 s on 16 vCPUs (AMD EPYC).", "r²SCAN single points of the perfect crystal, in the DFT code (8 atoms): 198 s on 8 vCPUs (AMD EPYC 9755).", "r²SCAN relaxations and single points along a slip, in the DFT code, in which at least one calculation stopped for want of memory, 3 runs (8 atoms): 988 to 13,178 s each on 16 vCPUs (AMD EPYC 9755).", "r²SCAN relaxations and single points along a slip, in the DFT code (8 atoms): 1,061 s on 16 vCPUs (AMD EPYC 9755).", "PBEsol search for the perfect crystal's volume, in the DFT code (1 atoms): 9 s on 8 vCPUs (Intel Xeon).", "PBEsol single points on r²SCAN's structures, in the DFT code (8 atoms): 25 s on one H100.", "RPBE search for the perfect crystal's volume, in the DFT code (1 atoms): 13 s on 8 vCPUs (Intel Xeon).", "RPBE single points on r²SCAN's structures, in the DFT code (8 atoms): 28 s on one H100.", "LDA search for the perfect crystal's volume, in the DFT code (1 atoms): 8 s on 8 vCPUs (Intel Xeon).", "LDA single points on r²SCAN's structures, in the DFT code (8 atoms): 24 s on one H100."]}